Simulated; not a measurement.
{"title": "K dissolved in ordered Ti₂CN", "series": ["Guests in ordered Ti₂CN, on the Ti site", "K in conducting nitrides, on a metal's site"], "method": "Plane-wave PAW DFT in our DFT code, in a neutral periodic cell of the ideal crystal, of fixed size, at 0 K, with no zero-point energy or spin–orbit coupling. The learned potentials PET-MAD-S 1.6 and PET-OMat-S 1.0 proposed starting structures, and give none of the values. r²SCAN relaxed them with quicker settings: a 2×2×2 k-mesh, a smearing of 0.2 eV, coarser grids, larger cores for a host's late metals, and plane waves that fade out around 390 eV. r²SCAN's energies are single points at those structures, on a 6×6×6 mesh (interpolated from a coarser one) with that cutoff at 510 eV and a search for lower electronic and magnetic states, and are extrapolated from a smearing of 0.1 eV to none. PBEsol, RPBE and optB86b-vdW gave single points on the coarse mesh, with spin only where r²SCAN has moments and with those structures stretched to each one's own lattice, and take r²SCAN's correction for the mesh.", "definitions": "A solution energy is that of putting one guest atom in the crystal, and is positive where that costs energy. The guest comes from body-centred cubic K. A removed host atom joins its own pure element (hexagonal close-packed Ti; diamond; N₂ gas), so energies for different sites aren't for one equilibrium. A relaxation volume is by how much the defect would swell the crystal at a fixed shape (which the bulk modulus also assumes), from the cell's pressure. The strain energy is roughly what that swelling would take off the solution energy, and hasn't been taken off.", "known_errors": "These solution energies haven't been checked against measurements. In tests, a final mesh 1.6 times as dense moved 9 solution energies by 0.03 eV on average (0.9% of their size, and 0.06 eV at most). Cells of twice the size moved 15 solution energies by 0.05 eV on average (1.4% of their size, and 0.19 eV at most). VASP in our DFT code's place moved 9 solution energies by 0.01 eV on average (0.3% of their size, and 0.03 eV at most).", "doubts": ["Some of these results are doubtful; see the notes after them."], "host": {"name": "ordered Ti₂CN", "structure": "rock salt with C and N in the γ-LiFeO₂ order, as a model of the random alloy", "space_group": "I4_1/amd (141)", "r²SCAN lattice constants, Å": [4.272, 4.272, 8.582], "r²SCAN bulk modulus, GPa": 280, "supercell": "128 sites, at least 12.08 Å from their images", "formation energy, eV per atom": {"r²SCAN": -1.54, "PBEsol": -1.47, "RPBE": -1.24, "optB86b-vdW": -1.49}, "r²SCAN mean Bader charges, e": {"Ti": 1.83, "C": -1.9, "N": -1.76}}, "sites": {"on the Ti site": {"solution energy, eV": {"against pure Ti": {"r²SCAN": 8.92, "PBEsol": 9.05, "RPBE": 8.82, "optB86b-vdW": 8.7}}, "agreement": "r²SCAN, PBEsol, RPBE and optB86b-vdW put it from 8.70 to 9.05 eV, a spread of 4% of r²SCAN's value.", "in r²SCAN": {"guest's nearest atoms' distances, Å": {"N": [2.29, 2.33, 2.33], "C": [2.32, 2.32, 2.38]}, "guest's Bader charge, e": 0.57, "guest's Bader volume, Å³": 11.2, "guest's moment, μB": 0.0, "relaxation volume, Å³": 11.1, "those distances in the perfect crystal, Å": {"C": [2.12, 2.14, 2.14], "N": [2.14, 2.14, 2.17]}, "guest's distance from the site, Å": 0.09, "largest move of a host atom, Å": 0.22, "strain energy of the fixed cell, eV": 0.09, "atoms around the guest (x y z from it, Å)": "N 0.00 0.00 -2.29; C 0.00 2.32 0.08; C 0.00 -2.32 0.08; N -2.33 0.00 0.07; N 2.33 0.00 0.08; C 0.00 0.00 2.38; Ti 2.13 0.00 -2.11; Ti -2.13 0.00 -2.11; Ti 0.00 2.18 -2.08; Ti 0.00 -2.18 -2.07; Ti -2.14 -2.15 0.05; Ti 2.14 -2.15 0.05; Ti -2.14 2.15 0.05; Ti 2.14 2.15 0.05; Ti 0.00 -2.15 2.19; Ti 0.00 2.15 2.19; Ti 2.12 0.00 2.24; Ti -2.12 0.00 2.24"}}}, "notes_on_the_results": {"doubts": ["In r²SCAN the guest and a vacancy on the Ti sites still repel by 0.34 eV when 4.25 Å apart. If that comes from the cell's size, that site's solution, binding and activation energies are off by up to as much."]}, "run_times": ["r²SCAN relaxation of the perfect supercell, in our DFT code (128 atoms): 63 s on 16 vCPUs (AMD EPYC).", "r²SCAN single points at the full cutoff, on the fine mesh with a search for lower electronic states, and on the coarse mesh, in our DFT code (128 atoms): 909 s on 16 vCPUs (AMD EPYC).", "single points in PBEsol, RPBE, optB86b-vdW, in our DFT code (128 atoms): 143 s on 8 vCPUs (AMD EPYC).", "relaxations of a reference crystal or molecule in each functional, in our DFT code, 10 runs (2 to 8 atoms): 5 to 119 s each on 8 vCPUs (AMD EPYC).", "a search for single sites' forms with the learned potential PET-OMat-S 1.0, which only proposes structures (128 atoms): 61 s on 4 vCPUs (AMD EPYC).", "r²SCAN relaxations of one site, in our DFT code (128 atoms): 95 s on 8 vCPUs (AMD EPYC 9755).", "r²SCAN single points at the full cutoff, on the fine mesh with a search for lower electronic states, and on the coarse mesh, in our DFT code (128 atoms): 49 s on one H100.", "single points in PBEsol, RPBE, optB86b-vdW, in our DFT code (128 atoms): 11 s on one H100."]}